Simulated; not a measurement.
{"subject": "Segregation of Ti to the Σ3 (111)[1-10] symmetric tilt boundary of W (bcc)", "series": ["Guests at the Σ3 (111)[1-10] symmetric tilt boundary of W (bcc), in which the guest changes", "Ti at the grain boundaries of W (bcc), in which the boundary changes", "Ti at the Σ3 (111)[1-10] symmetric tilt boundary of bcc metals, in which the host changes"], "method": "Plane-wave PAW r²SCAN, at a cutoff of 360 eV, with no spin–orbit coupling, zero-point energy or entropy. The periodic cell has 120 sites and one guest for every 0.70 nm² of the boundary, 9.0 Å from its images. Its size is fixed, and its second boundary, whose atoms are held, is 14.1 Å away. The learned potential PET-MAD proposed forms at the boundary from 16 starts. r²SCAN relaxed 6 of those forms, mostly the likeliest to be lowest. The perfect crystal, in a cell of 128 sites, was searched likewise. The starts had the guest both on sites and in holes, and an atom that it replaces goes to the perfect crystal. A guest beside a vacancy wasn't tried, and a large one may lie lower there. Relaxations ran to 0.015 eV/Å, looser than the program's default, on 6 k-points with a Gaussian smearing of 0.25 eV. Each energy is a single point on 30 k-points, at a smearing of 0.15 eV, with a search for lower electronic states, extrapolated to no smearing. In those the program solves a few k-points and interpolates to the rest, which isn't its default, and the search's trials take a coarser mesh. The other cells' meshes are about as dense. The other methods are such single points on r²SCAN's lowest structures, scaled to their own volume of W: PBEsol (330 eV, lengths × 0.9952) and RPBE (330 eV, lengths × 1.0091). Neighbours are an element's atoms up to 1.25 times as far as its nearest. A segregation energy is a form's energy less that of the guest's lowest form in the perfect crystal, so a negative one means that the boundary binds it. Whether the guest would dissolve or precipitate isn't tested.", "known_errors": "In our tests on 14 cases in metals, twice the area moved the lowest segregation energy by 0.04 eV on average (6% of the mean size, and at most 0.20 eV), and the change in the work of separation by 0.05 eV on average (5% of the mean size, and at most 0.39 eV). Harder searches on other potentials found a form over 0.05 eV lower, in the bulk or at the boundary, in none of 40 random cases, and on the faces in 1 of 40.", "lab_check": "This sort missed its lab check, of segregation energies in metals. Differences between guests' enthalpies in one metal were off by 0.43 eV, or 139% of their measured size. The median of three of our higher-energy boundaries stood for a polycrystal. Ours is the lowest site's energy at 0 K, while a measurement is made hot, and averages over many sites.", "clean_boundary": {"method": "r²SCAN", "crystal": "bcc", "sigma": 3, "disorientation_deg": 60.0, "energy_J_m2": 2.584, "excess_volume_A": 0.36, "work_of_separation_J_m2": 5.09, "roomiest_hole_radius_A": 2.16, "roomiest_hole_radius_in_the_bulk_A": 1.77, "repeat_in_coincidence_cells": 1, "found_by": "A search of 3,312 trials on interatomic potentials, ranked by the learned PET-MAD, varied the grains' slide, the boundary's number of atoms and its repeat, at the crystal's composition. r²SCAN relaxed the lowest candidates, and this is the lowest of those that ended soundly, or the simplest that ties with it. Another form lies within 3% of its energy."}, "in_the_perfect_crystal": [{"form": "in place of W", "r²SCAN": {"site_without_the_guest": {"neighbours": "14 W at a mean 2.92 Å", "Voronoi_volume_A3": 15.9}, "guest_to_neighbours_A": {"W": [2.75, 2.75, 2.75, 2.75, 2.75, 2.75, 2.75, 2.75, 3.16, 3.16, 3.16, 3.16, 3.16, 3.16]}, "guest_Voronoi_volume_A3": 16.0, "largest_move_of_the_host_A": 0.01, "guest_Bader_charge_e": 1.28, "guest_Hirshfeld_moment_muB": 0.0}, "PBEsol": {"guest_Hirshfeld_moment_muB": 0.0}, "RPBE": {"guest_Hirshfeld_moment_muB": 0.0}}], "at_the_boundary": [{"form": "in place of W, on the plane (the roomiest site)", "such_places_per_nm2": 5.75, "r²SCAN": {"site_without_the_guest": {"neighbours": "14 W at a mean 3.05 Å", "Voronoi_volume_A3": 19.1}, "guest_to_neighbours_A": {"W": [2.9, 2.9, 2.9, 2.9, 2.9, 2.9, 2.9, 2.9, 3.26, 3.26, 3.27, 3.27, 3.27, 3.27]}, "guest_Voronoi_volume_A3": 19.3, "largest_move_of_the_host_A": 0.04, "guest_Bader_charge_e": 1.37, "guest_Hirshfeld_moment_muB": 0.0, "segregation_energy_eV": 0.07}, "PBEsol": {"guest_Hirshfeld_moment_muB": 0.0}, "RPBE": {"guest_Hirshfeld_moment_muB": 0.0}}, {"form": "in place of W, 2.0 Å from the plane", "such_places_per_nm2": 11.5, "r²SCAN": {"site_without_the_guest": {"neighbours": "13 W at a mean 2.96 Å", "Voronoi_volume_A3": 17.4}, "guest_to_neighbours_A": {"W": [2.71, 2.71, 2.71, 2.79, 2.79, 2.79, 2.91, 3.19, 3.19, 3.19, 3.25, 3.25, 3.25]}, "guest_Voronoi_volume_A3": 17.9, "largest_move_of_the_host_A": 0.06, "guest_Bader_charge_e": 1.26, "guest_Hirshfeld_moment_muB": 0.0, "segregation_energy_eV": 0.1}}, {"form": "in place of W, 2.9 Å from the plane", "such_places_per_nm2": 11.5, "r²SCAN": {"site_without_the_guest": {"neighbours": "14 W at a mean 2.92 Å", "Voronoi_volume_A3": 16.1}, "guest_to_neighbours_A": {"W": [2.75, 2.75, 2.75, 2.77, 2.77, 2.77, 2.77, 2.9, 3.06, 3.06, 3.06, 3.17, 3.17, 3.18]}, "guest_Voronoi_volume_A3": 16.2, "largest_move_of_the_host_A": 0.02, "guest_Bader_charge_e": 1.32, "guest_Hirshfeld_moment_muB": 0.0, "segregation_energy_eV": 0.23}}, {"form": "in place of W, 1.2 Å from the plane (the tightest site)", "such_places_per_nm2": 11.5, "r²SCAN": {"site_without_the_guest": {"neighbours": "11 W at a mean 2.82 Å", "Voronoi_volume_A3": 16.0}, "guest_to_neighbours_A": {"W": [2.45, 2.59, 2.7, 2.7, 2.7, 2.91, 2.91, 2.92, 3.04, 3.04, 3.04]}, "guest_Voronoi_volume_A3": 16.0, "largest_move_of_the_host_A": 0.06, "guest_Bader_charge_e": 1.12, "guest_Hirshfeld_moment_muB": 0.0, "segregation_energy_eV": 0.65}}, {"form": "interstitial, on the plane", "such_places_per_nm2": 5.75, "r²SCAN": {"nearest_site_of_the_clean_cell_A": 2.0, "guest_to_neighbours_A": {"W": [2.31, 2.31, 2.65, 2.65, 2.65]}, "guest_Voronoi_volume_A3": 14.0, "largest_move_of_the_host_A": 0.31, "guest_Bader_charge_e": 1.02, "guest_Hirshfeld_moment_muB": 0.0, "segregation_energy_eV": 1.14}}, {"form": "on a site of W, whose atom it has pushed into a hole, 2.0 Å from the plane", "such_places_per_nm2": 11.5, "r²SCAN": {"site_without_the_guest": {"neighbours": "13 W at a mean 2.96 Å", "Voronoi_volume_A3": 17.4}, "guest_off_that_site_A": 0.43, "guest_to_neighbours_A": {"W": [2.27, 2.47, 2.69, 2.7, 2.7]}, "guest_Voronoi_volume_A3": 14.7, "largest_move_of_the_host_but_for_the_pushed_atom_A": 0.24, "guest_Bader_charge_e": 1.07, "guest_Hirshfeld_moment_muB": 0.0, "segregation_energy_eV": 1.34}}], "lowest_form": {"segregation_energy_eV": {"r²SCAN": 0.07, "PBEsol": 0.21, "RPBE": 0.1}, "agreement": "The methods agree on the sign. In r²SCAN, PBEsol and RPBE the guest prefers the bulk. They span 0.14 eV, or 67% of the largest."}, "cohesion": {"method": "The cell is parted at the weakest cut that was found for the clean boundary (others may be as weak) by 13 Å of vacuum, with a dipole correction, and relaxed. The change in the work of separation is the guest's energy on the faces less that in its lowest form at the boundary (Rice and Wang's measure), so a positive one strengthens it and a negative one embrittles it. This is ideal brittle parting, with no plasticity, and it matters only as far as the guest gathers there. r²SCAN relaxed 3 of the potential's forms on the faces.", "lab_check": "This sort passed its lab check, of the sign of a guest's effect on cohesion in metals. Most of those measurements are loose, and the size of the change is unchecked.", "with_the_guest_in_its_lowest_form_on_or_just_under_either_face": {"form": "in place of W, 0.1 Å beyond the outermost plane of a face", "r²SCAN": {"site_without_the_guest": {"neighbours": "7 W at a mean 2.77 Å"}, "guest_to_neighbours_A": {"W": [2.62, 2.76, 2.76, 2.76, 3.01, 3.01, 3.01]}, "largest_move_of_the_host_A": 0.04, "guest_Bader_charge_e": 1.1, "guest_Hirshfeld_moment_muB": 0.0, "change_in_work_function_eV": -0.17, "segregation_energy_eV": -0.48}, "PBEsol": {"guest_Hirshfeld_moment_muB": 0.0}, "RPBE": {"guest_Hirshfeld_moment_muB": 0.0}, "change_in_work_of_separation_eV_per_guest": {"r²SCAN": -0.55, "PBEsol": -0.64, "RPBE": -0.51}, "at_this_coverage": {"r²SCAN": {"J_m2": -0.13, "percent_of_the_clean_work": -2.5}}, "agreement": "The methods agree on the sign. In r²SCAN, PBEsol and RPBE it lowers the work of separation of the boundary. They span 0.13 eV, or 20% of the largest."}, "with_the_guest_left_where_that_cut_finds_it": "the same form"}, "structure": {"about": "The lowest form at the boundary, relaxed in r²SCAN, in Å, from the guest outwards. The boundary is normal to z.", "cell": [[8.963, 0.0, 0.0], [4.482, 7.762, 0.0], [0.0, 0.0, 28.16]], "atoms": "Ti 0.00 0.00 0.00; W 0.00 -2.61 1.25; W -2.26 1.31 -1.25; W 2.26 1.31 1.25; W 0.00 -2.61 -1.25; W 2.27 1.31 -1.25; W 0.00 0.00 2.90; W 0.00 0.00 -2.90; W -2.27 1.31 1.25; W 2.23 -1.29 2.00; W -2.23 -1.29 -2.00; W 0.00 2.58 -2.00; W -2.24 -1.29 2.00; W 2.24 -1.29 -2.00; W 0.00 2.58 2.00; W -2.25 -3.87 0.00; W -4.48 -0.01 0.00; W 0.00 -2.59 3.87; W 0.00 -2.59 -3.87; W -2.24 1.30 -3.87; W 2.24 1.30 3.87; W 2.24 1.30 -3.87; W -2.25 1.30 3.87; W -4.48 -2.59 -1.25; W -4.48 -2.59 1.25; W -4.48 -0.01 -2.91; W -2.25 -3.88 -2.91; W -2.25 -3.87 2.91; W -4.48 0.00 2.91; W 2.24 -1.29 4.76; W -2.24 -1.29 -4.76; W -2.24 -1.29 4.76; W 2.24 -1.29 -4.75; W 0.00 2.59 -4.76; W 0.00 2.59 4.76; W 4.48 2.59 2.01; W 4.48 2.59 -2.01; W 0.00 0.00 -5.66; W 0.00 0.01 5.66; W -4.48 -2.58 -3.86; W -4.48 -2.58 3.86; W 4.48 2.59 4.75; W 4.48 2.59 -4.75; W 0.00 -2.58 6.59; W 0.00 -2.58 -6.59; W -2.24 1.30 -6.59; W 2.24 1.30 6.59; W 2.24 1.30 -6.59; W -2.24 1.30 6.59; W 2.24 -3.87 5.66; W -2.24 -3.87 5.66; W -2.24 -3.88 -5.66; W 2.24 -3.88 -5.66; W 4.48 0.01 5.66; W 4.48 0.00 -5.66; W -6.71 -3.87 0.00; W 2.24 -1.29 7.49; W -2.24 -1.29 -7.49; W 2.24 -1.29 -7.49; W -2.24 -1.29 7.49; W 0.00 2.59 -7.49; W 0.00 2.59 7.49; W -6.71 -3.88 -2.91; W -6.72 -3.87 2.91; W -4.48 -2.58 -6.59; W -4.48 -2.58 6.59; W 0.00 0.00 -8.42; W 0.00 0.01 8.42; W 4.48 2.59 7.49; W 4.48 2.59 -7.49; W 2.24 -3.88 8.43; W -2.24 -3.88 8.43; W -2.24 -3.88 -8.43; W 2.24 -3.88 -8.43; W 4.48 0.01 8.43; W 4.48 0.00 -8.43; W 0.00 -2.58 9.33; W 0.00 -2.58 -9.33; W 2.24 1.30 9.33; W -2.24 1.30 -9.33; W 2.24 1.30 -9.33; W -2.24 1.30 9.33; W 2.24 -1.29 10.22; W 2.24 -1.29 -10.22; W -2.24 -1.29 -10.22; W -2.24 -1.29 10.22; W 0.00 2.59 -10.22; W 0.00 2.60 10.22; W -4.48 -2.58 -9.33; W -4.48 -2.58 9.33; W 0.00 0.01 -11.18; W 0.00 0.01 11.18; W 4.48 2.60 10.22; W 4.48 2.60 -10.22; W 2.24 -3.87 11.18; W 2.24 -3.87 -11.18; W -2.24 -3.87 -11.18; W -2.24 -3.87 11.18; W 4.48 0.01 11.18; W 4.48 0.01 -11.18; W 0.00 -2.58 -12.08; W 0.00 -2.58 12.08; W 2.24 1.30 -12.08; W 2.24 1.30 12.08; W -2.24 1.30 -12.08; W -2.24 1.30 12.08; W 2.24 -1.28 -12.84; W 2.24 -1.28 12.84; W -2.24 -1.28 -12.84; W -2.24 -1.28 12.84; W 0.00 2.60 -12.84; W 0.00 2.60 12.84; W -4.48 -2.58 -12.08; W -4.48 -2.58 12.08; W 4.48 2.60 -12.84; W 4.48 2.60 12.84; W 0.00 0.01 -14.08; W 2.24 -3.87 -14.08; W -2.24 -3.87 -14.08; W 4.48 0.01 -14.08"}, "run_times": ["relaxations with the learned potential PET-MAD, which propose the guest's sites, 3 runs (120 to 128 atoms): 67 to 118 s each on 16 vCPUs (AMD EPYC, Intel Xeon).", "r²SCAN relaxation, 17 runs (120 to 129 atoms): 110 to 633 s each on 8 vCPUs (AMD EPYC, AMD EPYC 9755, Intel Xeon).", "r²SCAN single point, with a search for lower electronic states, in the DFT code, 9 runs (120 to 128 atoms): 365 to 1,234 s each on 16 vCPUs (AMD EPYC, AMD EPYC 9755, Intel Xeon).", "PBEsol stresses of the perfect crystal, for its lattice, in the DFT code (1 atoms): 4 s on 16 vCPUs (AMD EPYC).", "PBEsol single point, with a search for lower electronic states, in the DFT code, 2 runs (128 atoms): 228 to 343 s each on 16 vCPUs (Intel Xeon).", "RPBE stresses of the perfect crystal, for its lattice, in the DFT code (1 atoms): 5 s on 16 vCPUs (AMD EPYC).", "RPBE single point, with a search for lower electronic states, in the DFT code, 2 runs (128 atoms): 114 to 209 s each on 16 vCPUs (AMD EPYC).", "PBEsol single point, with a search for lower electronic states, in the DFT code, 4 runs (120 atoms): 22 to 31 s each on one H100.", "RPBE single point, with a search for lower electronic states, in the DFT code, 4 runs (120 atoms): 21 to 32 s each on one H100.", "r²SCAN single point, with a search for lower electronic states, in the DFT code, 3 runs (120 to 121 atoms): 65 to 114 s each on one H100."]}